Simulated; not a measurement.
{"formula": "Gd2ZnO4", "space_group": "C2/m", "property": "refractive index and optical absorption", "method": {"name": "r²SCAN by independent particles, moved to HSE06's gap, without excitons, local fields, phonons or spin–orbit coupling", "program": "dft", "known_error": "We have no test on magnets, and in our tests on 54 other crystals with direct gaps over 1.2 eV, it missed the refractive index measured below the gap by 3% on average."}, "notes": ["In a magnet one shift for all transitions is crude, and those within an ion's own shell, which colour many such crystals, are missing. r²SCAN misplaces the f levels of Gd, so the transitions from or to them are unreliable.", "The remaining notes are on the crystal's structure and ground state.", "The gap in r²SCAN is typically 20 to 30% too narrow, by our tests.", "r²SCAN can choose the wrong magnetic order, or give one to a crystal that really has none."], "caution": "The crystal's structure or ground state is in some doubt; see the notes after the results.", "values": {"refractive_index_at_long_wavelengths": 1.95, "electronic_permittivity": 3.79, "refractive_index_at_589_nm": 1.98, "refractive_index_at_589_nm_by_polarisation": {"nearly perpendicular to the bc plane": 1.96, "along b": 1.98, "at 5° from c": 2.0}, "birefringence_at_long_wavelengths": 0.031, "birefringence_at_589_nm": 0.033, "abbe_number": 39, "onset_of_direct_absorption_at_1_per_μm_eV": 4.77, "onset_above_band_gap_eV": 0.19, "onset_of_direct_absorption_at_10_per_μm_eV": 6.01, "direct_absorption_at_589_nm_per_μm": 0, "efficiency_of_an_ideal_solar_cell_0.5_μm_thick_by_direct_absorption_percent": 0.0}, "structure": {"cell": {"a": 13.507, "b": 3.605, "c": 9.823, "beta": 120.53}, "sites": [["Gd", "4i", 0.1136, 0, 0.4515], ["Gd", "4i", 0.3444, 0, 0.1867], ["Zn", "4i", 0.3458, 0, 0.7865], ["O", "4i", 0.0796, 0, 0.6546], ["O", "4i", 0.2551, 0, 0.3655], ["O", "4i", 0.2966, 0, 0.9298], ["O", "4i", 0.4525, 0, 0.7212]], "relaxed_in": "r²SCAN", "starting_structure": "a guess, made by putting other elements into another crystal's structure, and relaxing or resizing it with learned potentials"}, "ground_state": {"method": "r²SCAN", "program": "dft", "energy_above_hull_meV_per_atom": 53, "magnetic_order": "antiferromagnetic", "kind_of_order_is_decided_in_this_method": false}, "notes_on_the_results": {"notes": ["Every transition is moved up by 1.12 eV, which makes the least direct gap 4.58 eV, as in HSE06. That is also its band gap.", "The transition across r²SCAN's least direct gap is weak: its Kane energy 2|p|²/m is 0.70 eV, as a mean over polarisations. The first transition at that point whose mean Kane energy is 1 eV or more lies 1.69 eV higher.", "Some polarisation reaches 1 per μm at 4.60 eV, and at 5.00 eV all of them do, a spread of 0.40 eV. The first polarisation lies at 44° from a and the last along b, 90° apart.", "Up to 12 eV, the mean ε₂, smoothed, has a peak of 5.2 at 11.1 eV.", "The onsets share the error of HSE06's gap. In our tests on crystals other than halides to which it gave 4 to 6 eV, HSE06 missed 14 measured band gaps by 0.4 eV on average, nearly always too narrow, and 28 edges of absorption by as much, either way.", "The remaining notes are on the crystal's structure and ground state.", "The magnetic order is undecided, since the lowest states are too close to rank with confidence."]}, "run_times": {"this_property": ["HSE06 single point with band energies (28 atoms, 18 k-points, bands at 6 k-points, spin-polarised): 74 s on 16 vCPUs (AMD EPYC).", "r²SCAN single point with independent-particle optics, 2 runs (28 atoms, 100 k-points, spin-polarised): 1.8 min (1 k-point for the optics, 141 empty bands) and 38 min (183 empty bands) on 16 vCPUs (AMD EPYC).", "Together these used 11 vCPU-hours."]}}